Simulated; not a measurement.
{"series": "Wet etching by F⁻, with 3 further water molecules: MCl₂(H₂O)–OM(OH)₂(H₂O)", "what_changes": "the element M", "about": "These values are gathered from the members' own records, and the series may have further members that aren't given here. A pair of members is compared in the methods that have both. The methods disagree on it if two put it in opposite orders, each by more than any stated margin, and it's otherwise too close to tell if one is within that margin. Signs are counted likewise. A percentage is null where the mean size is within the margin. Agreement between methods doesn't show that they're right.", "quantities": [{"quantity": "the free-energy barrier at 25 °C, in kJ/mol, as the largest rise from the separate reactants, their complex or an intermediate", "methods_and_checks": ["Each cluster is a free molecule, whose name gives the bond that breaks after a dash, or as atoms 1 and 2 of its SMILES, and one step's rate isn't a film's etch rate. The functionals' values are def2-TZVPD single points by PySCF 2.15.1, in SMD water unless another continuum is named, on B3LYP-D4's structures, which a learned potential proposed, and with B3LYP-D4's vibrations. Any CCSD(T) is Psi4 1.11's DLPNO, with MP2's correction to the basis limit and ωB97M-V's solvation. The separate reactants are the cluster alone, and the etchant with its waters, each at 1 mol/L but for water, which is pure. Every method's barrier is along the path whose top is the lowest found by ωB97M-V, though it may start from a minimum beside that path, and every method's highest free energy is on that same path, which needn't be the lowest by the other methods. These calculations missed their check against measurements. ωB97M-V's barriers are 13 kJ/mol (17%) off on average for molecules in water, and order 49 of 53 clearly different pairs rightly, but its differences are about as far off as the measured ones are large. Against films' etch rates it's 27 kJ/mol (30%) off for Si, Ge and their compounds, and 44 (54%) too low for metals' oxides. It orders only 24 of 35 clear pairs of films rightly, and wrongly makes nitride faster than silica in dilute HF, and Ge slower than Si in H₂O₂.", "A metal starts with at most four neighbours here, fewer than it has in many solids, and so may react far more easily than its film. Its levels include its uptake of water, which is taken to be fast, so they aren't like for like with a nonmetal's. It can take up only the case's own few waters, which it shares with any second metal, so it may still have too few."], "members": [{"member": "AlCl₂(H₂O)–OAl(OH)₂(H₂O)", "note": "Binding first. The cluster's form has OH(Al) and OH(Al)(Al) in place of the named form's O(Al)(Al) and OH₂(Al), since none was found that is clearly lower by ωB97M-V.", "ωB97M-V": 48.8, "PBE0-D3(BJ)": 39.2, "r²SCAN-D4": 45.1, "LC-ωPBE-D3(BJ)": 45.4, "ωB97M-V in C-PCM": 56.3}, {"member": "GaCl₂(H₂O)–OGa(OH)₂(H₂O)", "note": "Binding first. The cluster's form has OH(Ga) and OH(Ga)(Ga) in place of the named form's O(Ga)(Ga) and OH₂(Ga), since none was found that is clearly lower by ωB97M-V.", "ωB97M-V": 25.4, "PBE0-D3(BJ)": 30.6, "r²SCAN-D4": 24.5, "LC-ωPBE-D3(BJ)": 30.5, "ωB97M-V in C-PCM": 22.9}, {"member": "InCl₂(H₂O)–OIn(OH)₂(H₂O)", "note": "Binding first. The cluster's form has OH(In) and OH(In)(In) in place of the named form's O(In)(In) and OH₂(In), since none was found that is clearly lower by ωB97M-V.", "ωB97M-V": 41.6, "PBE0-D3(BJ)": 36.9, "r²SCAN-D4": 40.7, "LC-ωPBE-D3(BJ)": 40.9, "ωB97M-V in C-PCM": 50.9}, {"member": "ScCl₂(H₂O)–OSc(OH)₂(H₂O)", "note": "Binding first. The cluster's form has OH(Sc) and OH(Sc)(Sc) in place of the named form's O(Sc)(Sc) and OH₂(Sc), since none was found that is clearly lower by ωB97M-V. Its record lists a doubt.", "ωB97M-V": 51.1, "PBE0-D3(BJ)": 43.8, "r²SCAN-D4": 41.4, "LC-ωPBE-D3(BJ)": 48.5, "ωB97M-V in C-PCM": 58.6}, {"member": "YCl₂(H₂O)–OY(OH)₂(H₂O)", "note": "Binding first. The cluster's form has OH(Y) and OH(Y)(Y) in place of the named form's O(Y)(Y) and OH₂(Y), since none was found that is clearly lower by ωB97M-V.", "ωB97M-V": 54.0, "PBE0-D3(BJ)": 47.7, "r²SCAN-D4": 46.3, "LC-ωPBE-D3(BJ)": 51.0, "ωB97M-V in C-PCM": 69.1}], "agreement": {"margin": 4.0, "all methods": {"on_each_member's_sign": {"agree": 5, "disagree": 0}, "on_each_pair's_order": {"agree": 5, "disagree": 0, "too_close_to_tell": 5}}, "PBE0-D3(BJ) against ωB97M-V": {"on_each_member's_sign": {"agree": 5, "disagree": 0}, "on_each_pair's_order": {"agree": 7, "disagree": 0, "too_close_to_tell": 3}, "mean_difference": -4.54, "mean_absolute_difference_as_percent_of_the_mean_size": 15.0, "mean_absolute_difference_in_changes_between_members_as_percent_of_their_mean_size": 48.3}, "r²SCAN-D4 against ωB97M-V": {"on_each_member's_sign": {"agree": 5, "disagree": 0}, "on_each_pair's_order": {"agree": 6, "disagree": 0, "too_close_to_tell": 4}, "mean_difference": -4.58, "mean_absolute_difference_as_percent_of_the_mean_size": 10.4, "mean_absolute_difference_in_changes_between_members_as_percent_of_their_mean_size": 36.6}, "LC-ωPBE-D3(BJ) against ωB97M-V": {"on_each_member's_sign": {"agree": 5, "disagree": 0}, "on_each_pair's_order": {"agree": 8, "disagree": 0, "too_close_to_tell": 2}, "mean_difference": -0.92, "mean_absolute_difference_as_percent_of_the_mean_size": 6.7, "mean_absolute_difference_in_changes_between_members_as_percent_of_their_mean_size": 28.9}, "ωB97M-V in C-PCM against ωB97M-V": {"on_each_member's_sign": {"agree": 5, "disagree": 0}, "on_each_pair's_order": {"agree": 8, "disagree": 0, "too_close_to_tell": 2}, "mean_difference": 7.38, "mean_absolute_difference_as_percent_of_the_mean_size": 19.0, "mean_absolute_difference_in_changes_between_members_as_percent_of_their_mean_size": 55.5}}}, {"quantity": "the path's highest free energy above the separate reactants at 25 °C, in kJ/mol", "methods_and_checks": ["Each cluster is a free molecule, whose name gives the bond that breaks after a dash, or as atoms 1 and 2 of its SMILES, and one step's rate isn't a film's etch rate. The functionals' values are def2-TZVPD single points by PySCF 2.15.1, in SMD water unless another continuum is named, on B3LYP-D4's structures, which a learned potential proposed, and with B3LYP-D4's vibrations. Any CCSD(T) is Psi4 1.11's DLPNO, with MP2's correction to the basis limit and ωB97M-V's solvation. The separate reactants are the cluster alone, and the etchant with its waters, each at 1 mol/L but for water, which is pure. Every method's barrier is along the path whose top is the lowest found by ωB97M-V, though it may start from a minimum beside that path, and every method's highest free energy is on that same path, which needn't be the lowest by the other methods. These calculations missed their check against measurements. ωB97M-V's barriers are 13 kJ/mol (17%) off on average for molecules in water, and order 49 of 53 clearly different pairs rightly, but its differences are about as far off as the measured ones are large. Against films' etch rates it's 27 kJ/mol (30%) off for Si, Ge and their compounds, and 44 (54%) too low for metals' oxides. It orders only 24 of 35 clear pairs of films rightly, and wrongly makes nitride faster than silica in dilute HF, and Ge slower than Si in H₂O₂.", "A metal starts with at most four neighbours here, fewer than it has in many solids, and so may react far more easily than its film. Its levels include its uptake of water, which is taken to be fast, so they aren't like for like with a nonmetal's. It can take up only the case's own few waters, which it shares with any second metal, so it may still have too few."], "members": [{"member": "AlCl₂(H₂O)–OAl(OH)₂(H₂O)", "ωB97M-V": 3.1, "PBE0-D3(BJ)": 17.3, "r²SCAN-D4": -1.6, "LC-ωPBE-D3(BJ)": 15.5, "ωB97M-V in C-PCM": -30.2}, {"member": "GaCl₂(H₂O)–OGa(OH)₂(H₂O)", "ωB97M-V": 15.4, "PBE0-D3(BJ)": 15.3, "r²SCAN-D4": 2.6, "LC-ωPBE-D3(BJ)": 22.7, "ωB97M-V in C-PCM": -5.7}, {"member": "InCl₂(H₂O)–OIn(OH)₂(H₂O)", "ωB97M-V": -10.2, "PBE0-D3(BJ)": -0.1, "r²SCAN-D4": -27.0, "LC-ωPBE-D3(BJ)": 2.2, "ωB97M-V in C-PCM": -53.5}, {"member": "ScCl₂(H₂O)–OSc(OH)₂(H₂O)", "ωB97M-V": -53.1, "PBE0-D3(BJ)": -27.7, "r²SCAN-D4": -51.7, "LC-ωPBE-D3(BJ)": -36.3, "ωB97M-V in C-PCM": -96.9}, {"member": "YCl₂(H₂O)–OY(OH)₂(H₂O)", "ωB97M-V": -61.8, "PBE0-D3(BJ)": -38.9, "r²SCAN-D4": -62.4, "LC-ωPBE-D3(BJ)": -47.3, "ωB97M-V in C-PCM": -132.9}], "agreement": {"margin": 4.0, "all methods": {"on_each_member's_sign": {"agree": 2, "disagree": 2, "too_close_to_tell": 1}, "on_each_pair's_order": {"agree": 9, "disagree": 0, "too_close_to_tell": 1}}, "PBE0-D3(BJ) against ωB97M-V": {"on_each_member's_sign": {"agree": 3, "disagree": 0, "too_close_to_tell": 2}, "on_each_pair's_order": {"agree": 9, "disagree": 0, "too_close_to_tell": 1}, "mean_difference": 14.5, "mean_absolute_difference_as_percent_of_the_mean_size": 50.6, "mean_absolute_difference_in_changes_between_members_as_percent_of_their_mean_size": 30.3}, "r²SCAN-D4 against ωB97M-V": {"on_each_member's_sign": {"agree": 3, "disagree": 0, "too_close_to_tell": 2}, "on_each_pair's_order": {"agree": 10, "disagree": 0}, "mean_difference": -6.7, "mean_absolute_difference_as_percent_of_the_mean_size": 25.3, "mean_absolute_difference_in_changes_between_members_as_percent_of_their_mean_size": 23.1}, "LC-ωPBE-D3(BJ) against ωB97M-V": {"on_each_member's_sign": {"agree": 3, "disagree": 0, "too_close_to_tell": 2}, "on_each_pair's_order": {"agree": 10, "disagree": 0}, "mean_difference": 12.7, "mean_absolute_difference_as_percent_of_the_mean_size": 44.2, "mean_absolute_difference_in_changes_between_members_as_percent_of_their_mean_size": 10.0}, "ωB97M-V in C-PCM against ωB97M-V": {"on_each_member's_sign": {"agree": 3, "disagree": 1, "too_close_to_tell": 1}, "on_each_pair's_order": {"agree": 10, "disagree": 0}, "mean_difference": -42.5, "mean_absolute_difference_as_percent_of_the_mean_size": 148.1, "mean_absolute_difference_in_changes_between_members_as_percent_of_their_mean_size": 52.5}}}]}